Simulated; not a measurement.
{"reaction": "CuI + NH3 → CuH(NH2)I", "what": "Oxidative addition in the gas: the metal inserts into the N–H bond of NH3.", "about": "One reaction of two uncharged molecules in the gas. The first is a precursor for atomic layer or chemical vapour deposition, a fragment of one or the product of its earlier exchanges, and the other a co-reactant, etchant, by-product or radical that it may meet. Such reactions run where doses overlap, and are only analogues of those on a surface. The reaction was listed by rule, so the same pair may react faster in another way, and its molecules may never have been made. Each is taken as a monomer, though some, such as BH3 and many of Al's, dimerise. Formulas show which atoms are joined, and no multiple bonds.", "method": {"program": "PySCF 2.15.1, in Gaussian basis sets with density fitting. Elements beyond Kr have scalar-relativistic core potentials, and lighter ones no relativity.", "search": "The learned potential OrbMol-v2 searched each molecule's shapes, conformers and spins. It sought the path from random guesses with the bonds half made, and by drawing the free molecules together, and followed each saddle down on both sides. Isomers of one complex are taken to interconvert freely.", "structures": "The lowest few forms of each molecule and the lowest path's saddles were relaxed in ωB97X-D3(BJ), in def2-TZVP with def2-SVP on C and H. So were that path's intermediates, and the reactants' complex and the deepest one where the potential binds them by over 34 kJ/mol, in one whole spin. That functional also gave the harmonic vibrations (by finite differences), the dipoles, the Mayer bond orders and the Hirshfeld charges, whose free atoms are spherical, spin-restricted Hartree–Fock ones.", "energies": "Single points on those structures in def2-TZVPD, with no counterpoise correction. ωB97M-V is the main method, and each molecule has the spin that is lowest in it. Open shells are unrestricted, and so is a singlet saddle, pair's complex or molecule with a partly filled d shell, where ωB97X-D3(BJ) finds that lower. Those states were tested for stability only in that functional, from which the others start. The d⁰ molecules of Cr, Ru and Os were tested too, unless a doubt says otherwise, but are taken as open shells only where all four functionals prefer that by 8 kJ/mol or more, since exact exchange favours it. Other singlet molecules are restricted and untested. r²SCAN has no exact exchange, and usually puts barriers too low. Spin–orbit coupling is left out, but for the levels of free O, OH and halogen atoms, which are from separate first-order PBE0 runs in our DFT code.", "CCSD(T)": "On restricted Hartree–Fock orbitals with a frozen core, in def2-TZVPP, plus MP2's change on going to def2-QZVPP. It isn't extrapolated to a complete basis. Transition metals' outer s and p shells, and the d shells of Ga to Br and In to I, are correlated in these valence bases with no counterpoise correction, which overbinds their saddles and complexes (by up to 26 kJ/mol, or 39%, in a few tests in MP2).", "thermal_terms": "Ideal gases at 1 bar, of rigid rotors with unscaled harmonic vibrations, each in one conformer. The entropy of modes under about 100 cm⁻¹ is damped by Grimme's formula. All the methods share these terms.", "rates": "Transition-state theory from the free reactants over each saddle, with Eckart's tunnelling. That is in series with their meeting, as hard spheres 5 Å across, and with the products' parting, by detailed balance with such a meeting (or for a single product, with its falling apart at kT/h). They're forward rates, in the limit of high pressure, with any complex in a steady state. An error of 10 kJ/mol changes one eightfold at 300 °C. The shared entropies' error can be tenfold too, and isn't in the spread."}, "known_errors": ["Against measurements on small molecules, ωB97M-V missed three of our five marks. Its reaction enthalpies are off by 7 kJ/mol on average (8%) in 27 cases with no transition metal, which passed, and by 20 (24%) in 14 with one, which missed. Its 16 rates of abstraction are off threefold on average, which passed. Its 12 other rates are off twentyfold, and their changes between like cases by 106%, which missed. The worst are its only two of transition metals: Ti(NMe2)4 with NH3 is ten million times too slow, for no known reason, and Fe(CO)4 with H2, which changes spin, 20,000 times too fast. Its 20 activation energies are off by 7 kJ/mol (42%), which missed. In that order CCSD(T), which lacks that Ti case, is off by 6%, 16%, elevenfold, eightfold and 21%. Four more cases have no calculated rate. Nearly all the rates are of silanes and germanes, and none is of Mo, W, Ru, Rh or Ir, nor of an exchange between centres, a silylation, an addition to an oxo or a transfer of O.", "In 47 random cases with a rate, most of them small, a separate search from other random starts gave one over ten times higher in 1 (2%), by 300,000 times, and over ten times lower in 2.", "DFT refines only the potential's lowest saddle for a stage, unless that fails. "], "caution": "Some of these results are doubtful; see the notes after them.", "molecules": {"CuI": {"spin": "singlet", "charges_e": ["Cu +0.36"], "dipole_D": 5.15, "symmetry_number": 1}, "NH3": {"spin": "singlet", "reacting_bonds": ["N–H 1.01 Å, order 1.00"], "charges_e": ["N -0.33"], "dipole_D": 1.7, "symmetry_number": 3}, "CuH(NH2)I": {"spin": "triplet", "reacting_bonds": ["Cu–N 1.89 Å, order 0.62", "Cu–H 1.51 Å, order 0.84"], "charges_e": ["Cu +0.42"], "dipole_D": 3.34, "symmetry_number": 1}}, "the_parted_bond_in_the_product": "N–H 2.74 Å, order 0.03", "reaction_enthalpy_at_298_K_kJ_mol": {"ωB97M-V": 223.7, "PW6B95-D3(BJ)": 211.5, "PBE0-D3(BJ)": 197.2, "r²SCAN-D4": 141.4, "CCSD(T)": 217.7, "range": "82.3 kJ/mol, 42% of their mean size", "signs": "agree"}, "of_which_zero_point_kJ_mol": -11.0, "reaction_entropy_at_298_K_J_mol_K": -106.5, "ωB97M-V_reaction_free_energy_at_1_bar_kJ_mol": {"100 °C": 263.6, "200 °C": 274.2, "300 °C": 284.6, "400 °C": 294.7}, "paths": [{"whole_spin": "singlet", "tries": 240, "path": "None was found, which doesn't show that the reaction is slow.", "lowest_complexes_found": [{"what": "the reactants' complex", "enthalpy_over_the_free_reactants_at_298_K_kJ_mol": {"ωB97M-V": -148.1, "PW6B95-D3(BJ)": -142.8, "PBE0-D3(BJ)": -150.9, "r²SCAN-D4": -167.6, "range": "24.8 kJ/mol, 16% of their mean size", "signs": "agree"}, "entropy_at_298_K_J_mol_K": -136.2, "parting": ["N–H 1.02 Å, order 0.97"], "forming": ["Cu–N 1.97 Å, order 0.49", "Cu–H 2.53 Å, order 0.00"], "charge_on_the_first_reactants_atoms_e": -0.23}]}, {"whole_spin": "triplet", "tries": 192, "path": "The lowest found. A lower one may exist.", "stages": [{"saddle_between": "the reactants' complex and the product, by descents in DFT", "imaginary_mode_cm-1": "1623i", "enthalpy_over_the_free_reactants_at_298_K_kJ_mol": {"ωB97M-V": 288.0, "PW6B95-D3(BJ)": 271.4, "PBE0-D3(BJ)": 252.5, "r²SCAN-D4": 200.8, "CCSD(T)": 281.8, "range": "87.2 kJ/mol, 34% of their mean size", "signs": "agree"}, "of_which_zero_point_kJ_mol": -14.5, "entropy_at_298_K_J_mol_K": -114.4, "parting": ["N–H 1.42 Å, order 0.29"], "forming": ["Cu–N 1.91 Å, order 0.57", "Cu–H 1.72 Å, order 0.63"], "charge_on_the_first_reactants_atoms_e": 0.05, "spin_on_them": 1.15, "structure_Å": "Cu 0.00 0.00 0.00; I 0.47 -0.21 -2.35; N -1.32 -1.20 0.69; H -2.31 -1.05 0.54; H -1.11 -2.17 0.90; H -0.69 -0.26 1.56"}]}], "rates": {"whole_spin": "triplet", "caution": "The singlet path has no rate, and may lie lower, so the real rate may be far higher than the one given.", "°C": [100, 200, 300, 400], "log10_rate_constant_cm3_per_molecule_and_s": {"ωB97M-V": [-51.8, -43.5, -37.9, -34.0], "PW6B95-D3(BJ)": [-49.5, -41.7, -36.4, -32.7], "PBE0-D3(BJ)": [-46.9, -39.6, -34.7, -31.2], "r²SCAN-D4": [-39.6, -33.9, -30.0, -27.2], "CCSD(T)": [-50.9, -42.8, -37.4, -33.5], "range": [12.2, 9.6, 7.9, 6.8]}, "ωB97M-V_log10_chance_per_collision": [-42.5, -34.3, -28.8, -24.9], "ωB97M-V_limited_at_300_°C_by": "a saddle", "ωB97M-V_tunnelling_factor_at_the_highest_saddle": [8.4, 3.2, 2.1, 1.7]}, "doubts": ["A single product has to lose its energy in collisions, so at a reactor's low pressure the rate can be far lower, or the product may fall apart in another way.", "The singlet path has no rate, and may lie lower, so the real rate may be far higher than the one given.", "Some of these results are doubtful; see the notes after them."], "notes_on_the_results": {"caution": ["No singlet minimum was found for CuH(NH2)I. In ωB97X-D3(BJ) every such start rearranged, the best to a form at least 389 kJ/mol lower, in which a new H–N bond has formed and a ligand has left the Cu. So the values below are for a high-lying triplet, and not for what the pair would really form."], "doubts": ["CCSD(T) is unsure for CuH(NH2)I, whose T1 diagnostic is 0.054.", "In ωB97X-D3(BJ) CuH(NH2)I has a singlet form at least 389 kJ/mol lower, in which a new H–N bond has formed and a ligand has left the Cu, so it may not last.", "CCSD(T) is unsure for the triplet saddle, whose T1 diagnostic is 0.051.", "The rate is the triplet path's, which the reactants in their lowest spins can reach only by a change of spin. That crossing wasn't calculated, and can make it far slower.", "At 100 °C and 1 bar a complex's free energy in ωB97M-V is 97 kJ/mol under both the free reactants' and the products'. So once collisions have cooled it the pair can be held there, and the products may come far more slowly than this rate, which counts only free reactants."]}, "run_times": ["search over shapes, conformers and spins, with the learned potential OrbMol-v2, 3 runs (2 to 6 atoms): 12 to 28 s each on 4 vCPUs (AMD EPYC).", "ωB97X-D3(BJ) relaxations and vibrations, and single points in four functionals, in PySCF, 2 runs (2 to 6 atoms): 67 to 1,130 s each on 16 vCPUs (AMD EPYC).", "ωB97X-D3(BJ) relaxations and vibrations, and single points in four functionals, in PySCF (4 atoms): 16 s on 4 vCPUs (AMD EPYC).", "search for a reaction's path, with the learned potential OrbMol-v2, 4 runs (6 atoms): 125 to 218 s each on 16 vCPUs (AMD EPYC).", "ωB97X-D3(BJ) relaxation of a complex, its vibrations, and single points in four functionals, in PySCF (6 atoms): 123 s on 4 vCPUs (AMD EPYC).", "ωB97X-D3(BJ) saddle search and vibrations, and single points in four functionals, in PySCF (6 atoms): 690 s on 4 vCPUs (AMD EPYC).", "CCSD(T) in a triple-zeta basis, and MP2 in that and a quadruple-zeta one, in PySCF, 2 runs (6 atoms): 2,143 to 2,471 s each on 8 vCPUs (AMD EPYC, Intel Xeon).", "CCSD(T) in a triple-zeta basis, and MP2 in that and a quadruple-zeta one, in PySCF, 2 runs (2 to 4 atoms): 8 to 81 s each on 4 vCPUs (AMD EPYC)."]}